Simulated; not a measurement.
{"material": "Im-3m Mo(110) on R3m InGaZnO₄(11-20)", "family": "metals on semiconductors and insulators", "design": {"substrate": "InGaZnO4", "film": "Mo", "fit": 1}, "method": "One abrupt interface between two stoichiometric slabs in vacuum, at 0 K, with the film strained to the substrate. Indices are on the axes of each space group's standard setting. Each crystal was relaxed beforehand in r²SCAN+rVV10 in VASP. The learned potential PET-MAD ranked its faces and endings, and with D3 chose the arrangement, and but for magnetic metals and some other magnets set the film's thinning and inner displacements and each slab's far face, which DFT holds as they are. r²SCAN+rVV10 in our DFT code (PAW, 480 eV, dipole correction) relaxed up to 6 Å on each side of the interface, and the same atoms of each slab alone, for up to three pairs of endings. The values are those of the pair with the highest work of separation less the cost of its two cuts, which is the potential's less what the bare slabs gain in DFT. Band edges are those of the unstrained bulk crystals in HSE06, plus any spin–orbit shift from r²SCAN in VASP, lined up by the atoms' potentials in each slab's middle, and followed to the interface along any field there.", "check_against_measurements": {"summary": "The barriers were compared with published measurements on 249 pairs, whatever face was measured and with a pair's two barriers related by its measured gap, and were 0.45 eV off for electrons and 0.53 for holes (root mean square), with the largest misses on wide gaps. Their differences between two substrates under one metal beat predicting none, though for electrons only narrowly without the gaps of over 5 eV, but those between two metals on one substrate didn't: they were 0.44 eV off against 0.38, though 70% of those measured at 0.2 eV or more had the right sign. The works were compared with those of 62 pairs, mostly from liquid drops on ceramics or glass and then raised by 28% (the median by which the solid metals' calculated surface energies exceed their liquids' measured surface tensions), and were 0.76 J/m² too high on average, most of all on nitrides, SiC and diamond, and their differences were worse than predicting none (1.04 against 0.54 J/m²). The dipole is unchecked. Where two metals' barriers were calculated to differ by 0.65 eV or more, the measured difference was typically a third of that, so a ranking of metals is the calculation's, and may not hold in real contacts. The 25 electron barriers that were calculated at 0.6 eV or less, with 1.5 eV or more for holes, were 0.5 eV too low on average. About a fifth of the library was added after this comparison: most of its magnets, ordered alloys and semimetals, every crystal of over 24 atoms, and those with Pr, Nd or a noble gas. Eleven electron barriers with those metals, seven of them Cr's, were then 0.77 eV off, or 0.43 without Cr on BN, which was 2.2 eV too low. Three more were stopped unfinished.", "properties": {"electron barrier": {"bar": "missed, with an error in a change of substrate of 0.63 eV, against a bar of 0.40 and 1.31 for predicting no change", "least_change_taken_as_resolved": "0.65 eV"}, "hole barrier": {"bar": "missed, with an error in a change of substrate of 0.80 eV, against a bar of 0.40 and 1.71 for predicting no change", "least_change_taken_as_resolved": "0.8 eV"}}, "failed": {"a barrier's change between two metals on one substrate": "an error of 0.44 eV, against a bar of 0.40 and 0.38 for predicting no change", "work of separation": "an error in a change of 1.04 J/m², against a bar of 0.45 and 0.54 for predicting no change"}}, "warnings": ["InGaZnO₄ is a small ordered cell, which stands for a crystal whose mixed atoms are usually disordered. Its gap and band edges may differ from a random one's by a few tenths of an eV.", "Nothing tests how far the two crystals would react in time, or whether this interface could be grown. Other faces, endings or oxygen contents can give very different values."], "caution": "Some of these results are doubtful; see the notes after them.", "substrate": {"formula": "InGaZnO4", "space_group": "R3m", "lattice_lengths_A": [3.31, 3.31, 25.721], "face": "(11-20)", "cells_in_the_ending": 1, "outer_planes_before_relaxing": "InGaZnO₄, InGaZnO₄ at 1.7 Å", "on_the_relaxed_bare_face": "each element's outermost atom lies at a depth of 0.0 Å for O, 0.3 Å for In, 0.3 Å for Ga and 0.4 Å for Zn", "hse06_gap_eV": 2.99, "r2scan_rvv10_gap_without_spin_orbit_coupling_eV": 1.71, "spin_orbit_coupling_included": true, "bare_ionisation_energy_eV": 7.15, "bare_electron_affinity_eV": 4.16}, "film": {"formula": "Mo", "space_group": "Im-3m", "lattice_lengths_A": [3.149, 3.149, 3.149], "face": "(110)", "cells_in_the_ending": 1, "outer_planes_before_relaxing": "Mo, Mo at 2.2 Å", "note": "The lattice lengths are the unstrained crystal's, and the bare levels the strained film's.", "bare_work_function_eV": 4.71}, "fit": "14 cells of Mo(110) on 2 of InGaZnO₄(11-20), with [1-10] along [1-10-1], in 98.3 Å² and 238 atoms; the film is strained by +2.1% and −1.9% in the plane and +0.0% along its normal", "values": {"electron_barrier_eV": -0.12, "hole_barrier_eV": 3.11, "work_of_separation_J_per_m2": 2.41, "shortest_distance_across_A": 1.95, "interface_dipole_eV": 0.67}, "standard_errors": {"electron_barrier_eV": 0.2, "hole_barrier_eV": 0.2, "interface_dipole_eV": 0.2}, "definitions": {"electron_barrier_eV": "The substrate's conduction edge less the Fermi level.", "hole_barrier_eV": "The Fermi level less the substrate's valence edge.", "work_of_separation_J_per_m2": "The energy to part the interface into two relaxed slabs, with the film still strained.", "shortest_distance_across_A": "The shortest distance between an atom of the substrate and one of the film.", "interface_dipole_eV": "How far joining raises the film's levels against the substrate's, from where a common vacuum level puts them.", "standard_errors": "Rough allowances for tied endings, a field in a slab, charge in r²SCAN's bands or a semimetal's gap on the k-mesh. They aren't statistical, and leave out the method's own error."}, "search": ["the learned potential PET-MAD, with D3's dispersion, relaxed 32 placings, and has a work of separation of 2.45 J/m² for this one", "InGaZnO₄ ends, before relaxing and in one cell of its face, in InGaZnO₄, InGaZnO₄ at 1.7 Å"], "other_endings": [], "bonding": "shortest distance across 1.95 Å (Mo–O, the film's atom first); contacts within 1.17 times their covalent radii and 0.7 Å of both atoms' shortest: Mo–O 13.2 per nm² at 1.95–2.46 Å, Mo–Ga 4.1 per nm² at 2.52–2.87 Å, Mo–Zn 5.1 per nm² at 2.60–2.90 Å, Mo–In 5.1 per nm² at 2.67–3.05 Å", "structure": {"cell_A": [[1.911, 8.574, 0.0], [-11.466, 0.0, 0.0], [0.0, 0.0, 43.2]], "symbols": "Zn In Ga O O O O Zn In Ga O O O O Zn In Ga O O O O Zn In Ga O O O O Zn In Ga O O O O Zn In Ga O O O O Zn In Ga O O O O Zn In Ga O O O O Zn In Ga O O O O Zn In Ga O O O O Zn In Ga O O O O Zn In Ga O O O O Zn In Ga O O O O Zn In Ga O O O O Zn In Ga O O O O Zn In Ga O O O O Zn In Ga O O O O Zn In Ga O O O O Zn In Ga O O O O Zn In Ga O O O O Zn In Ga O O O O Zn In Ga O O O O Mo Mo Mo Mo Mo Mo Mo Mo Mo Mo Mo Mo Mo Mo Mo Mo Mo Mo Mo Mo Mo Mo Mo Mo Mo Mo Mo Mo Mo Mo Mo Mo Mo Mo Mo Mo Mo Mo Mo Mo Mo Mo Mo Mo Mo Mo Mo Mo Mo Mo Mo Mo Mo Mo Mo Mo Mo Mo Mo Mo Mo Mo Mo Mo Mo Mo Mo Mo Mo Mo Mo Mo Mo Mo Mo Mo Mo Mo Mo Mo Mo Mo Mo Mo", "substrate_atoms": 154, "positions_from_the_learned_potential_A": [[-11.1, 0.28, 7.09], [-3.8, 3.44, 6.98], [-2.1, 6.02, 6.99], [-3.95, 5.73, 6.87], [-1.9, 7.83, 6.75], [-1.84, 4.18, 6.72], [0.31, 2.14, 6.83], [-0.9, 8.57, 8.38], [-0.93, 3.05, 8.39], [0.92, 6.09, 8.47], [-0.96, 6.1, 8.54], [1.03, 8.07, 8.36], [-4.85, 4.14, 8.71], [-2.82, 2.0, 8.39], [-9.53, 8.55, 10.14], [-3.82, 2.96, 10.15], [-1.92, 6.05, 10.15], [-3.82, 6.18, 10.13], [-1.86, 8.07, 10.09], [-1.95, 4.1, 10.12], [-0.02, 1.94, 10.12], [-2.87, 0.01, 11.78], [-0.96, 3.03, 11.78], [0.96, 6.06, 11.78], [-0.96, 6.07, 11.78], [0.96, 8.02, 11.78], [-4.78, 4.11, 11.78], [-2.87, 1.97, 11.78], [-0.0, 0.01, 13.43], [-3.82, 3.03, 13.43], [-1.91, 6.06, 13.43], [-3.82, 6.07, 13.43], [-1.91, 8.02, 13.43], [-1.91, 4.11, 13.43], [0.0, 1.97, 13.43], [-2.87, 0.01, 15.09], [-0.96, 3.03, 15.09], [0.96, 6.06, 15.09], [-0.96, 6.07, 15.09], [0.96, 8.02, 15.09], [-4.78, 4.11, 15.09], [-2.87, 1.97, 15.09], [-0.0, 0.01, 16.74], [-3.82, 3.03, 16.74], [-1.91, 6.06, 16.74], [-3.82, 6.07, 16.74], [-1.91, 8.02, 16.74], [-1.91, 4.11, 16.74], [0.0, 1.97, 16.74], [-2.87, 0.01, 18.4], [-0.96, 3.03, 18.4], [0.96, 6.06, 18.4], [-0.96, 6.07, 18.4], [0.96, 8.02, 18.4], [-4.78, 4.11, 18.4], [-2.87, 1.97, 18.4], [-9.53, 8.56, 20.0], [-3.85, 3.03, 20.01], [-1.92, 6.07, 20.03], [-3.83, 6.07, 20.08], [-1.89, 8.04, 20.12], [-1.93, 4.11, 20.08], [0.02, 1.96, 20.08], [-0.99, 8.56, 21.81], [-0.96, 3.0, 21.63], [0.98, 6.04, 21.67], [-0.93, 6.07, 21.69], [0.91, 8.06, 21.64], [-4.83, 4.06, 21.69], [-2.86, 1.99, 21.69], [-9.57, 8.33, 23.24], [-3.79, 3.1, 23.27], [-1.64, 5.74, 23.38], [-3.51, 5.77, 23.26], [-1.8, 8.31, 23.69], [-1.33, 3.81, 23.56], [-0.63, 1.45, 24.23], [-5.37, 0.28, 7.09], [-9.53, 3.44, 6.98], [-7.84, 6.02, 6.99], [-9.68, 5.73, 6.87], [-7.63, 7.83, 6.75], [-7.58, 4.18, 6.72], [-5.42, 2.14, 6.83], [-6.64, 8.57, 8.38], [-6.66, 3.05, 8.39], [-4.81, 6.09, 8.47], [-6.7, 6.1, 8.54], [-4.71, 8.07, 8.36], [0.88, 4.14, 8.71], [-8.55, 2.0, 8.39], [-3.8, 8.55, 10.14], [-9.55, 2.96, 10.15], [-7.65, 6.05, 10.15], [-9.55, 6.18, 10.13], [-7.6, 8.07, 10.09], [-7.68, 4.1, 10.12], [-5.75, 1.94, 10.12], [-8.6, 0.01, 11.78], [-6.69, 3.03, 11.78], [-4.78, 6.06, 11.78], [-6.69, 6.07, 11.78], [-4.78, 8.02, 11.78], [-10.51, 4.11, 11.78], [-8.6, 1.97, 11.78], [-5.73, 0.01, 13.43], [-9.55, 3.03, 13.43], [-7.64, 6.06, 13.43], [-9.55, 6.07, 13.43], [-7.64, 8.02, 13.43], [-7.64, 4.11, 13.43], [-5.73, 1.97, 13.43], [-8.6, 0.01, 15.09], [-6.69, 3.03, 15.09], [-4.78, 6.06, 15.09], [-6.69, 6.07, 15.09], [-4.78, 8.02, 15.09], [-10.51, 4.11, 15.09], [-8.6, 1.97, 15.09], [-5.73, 0.01, 16.74], [-9.55, 3.03, 16.74], [-7.64, 6.06, 16.74], [-9.55, 6.07, 16.74], [-7.64, 8.02, 16.74], [-7.64, 4.11, 16.74], [-5.73, 1.97, 16.74], [-8.6, 0.01, 18.4], [-6.69, 3.03, 18.4], [-4.78, 6.06, 18.4], [-6.69, 6.07, 18.4], [-4.78, 8.02, 18.4], [-10.51, 4.11, 18.4], [-8.6, 1.97, 18.4], [-3.8, 8.56, 20.02], [-9.52, 3.06, 19.98], [-7.61, 6.06, 20.05], [-9.53, 6.06, 20.05], [-7.62, 8.02, 20.07], [-7.61, 4.12, 20.09], [-5.75, 1.96, 20.1], [-6.56, 8.53, 21.64], [-6.71, 3.02, 21.76], [-4.68, 6.02, 21.79], [-6.61, 6.16, 21.72], [-4.64, 8.01, 21.79], [-10.53, 4.07, 21.65], [-8.57, 1.93, 21.58], [-5.75, 0.07, 23.41], [-9.6, 2.9, 23.18], [-7.53, 5.95, 23.38], [-9.43, 6.24, 23.21], [-7.61, 8.39, 23.33], [-7.81, 4.08, 23.3], [-5.99, 2.1, 23.67], [-7.94, 6.03, 36.48], [-6.37, 5.72, 34.35], [-7.94, 6.03, 32.13], [-6.38, 5.71, 29.92], [-7.96, 6.05, 27.66], [-6.36, 5.76, 25.68], [-9.03, 8.48, 36.48], [-7.46, 8.17, 34.35], [-9.04, 8.48, 32.13], [-7.47, 8.17, 29.93], [-9.02, 8.45, 27.68], [-7.36, 8.2, 25.26], [-8.9, 1.74, 36.48], [-7.33, 1.44, 34.35], [-8.9, 1.74, 32.13], [-7.33, 1.45, 29.91], [-8.9, 1.71, 27.66], [-7.25, 1.4, 25.42], [-9.99, 4.19, 36.48], [-8.42, 3.89, 34.35], [-9.99, 4.19, 32.13], [-8.43, 3.89, 29.9], [-9.99, 4.21, 27.66], [-8.33, 3.85, 25.49], [0.38, 6.64, 36.48], [-9.51, 6.34, 34.35], [0.38, 6.64, 32.13], [-9.52, 6.34, 29.91], [0.38, 6.61, 27.72], [-9.59, 6.31, 25.41], [-2.62, 0.52, 36.48], [-1.05, 0.21, 34.35], [-2.62, 0.52, 32.13], [-1.04, 0.22, 29.91], [-2.64, 0.56, 27.71], [-1.05, 0.13, 25.7], [-0.57, 2.35, 36.48], [-10.47, 2.05, 34.35], [-0.57, 2.36, 32.13], [-10.46, 2.05, 29.9], [-0.58, 2.39, 27.68], [-10.47, 2.08, 25.58], [-1.66, 4.8, 36.48], [-0.09, 4.5, 34.35], [-1.67, 4.81, 32.13], [-0.1, 4.49, 29.9], [-1.66, 4.81, 27.6], [-0.14, 4.62, 25.41], [-2.75, 7.25, 36.48], [-1.19, 6.95, 34.35], [-2.76, 7.26, 32.13], [-1.19, 6.94, 29.9], [-2.74, 7.26, 27.7], [-1.18, 7.06, 25.52], [-5.76, 1.13, 36.48], [-4.19, 0.82, 34.35], [-5.76, 1.13, 32.13], [-4.19, 0.83, 29.92], [-5.76, 1.14, 27.65], [-4.02, 0.85, 25.48], [-3.71, 2.96, 36.48], [-2.14, 2.66, 34.35], [-3.71, 2.97, 32.13], [-2.13, 2.67, 29.91], [-3.71, 2.99, 27.67], [-1.99, 2.67, 25.36], [-4.8, 5.41, 36.48], [-3.23, 5.11, 34.35], [-4.81, 5.42, 32.13], [-3.23, 5.11, 29.91], [-4.76, 5.37, 27.78], [-3.44, 5.16, 25.51], [-5.89, 7.86, 36.48], [-4.32, 7.56, 34.35], [-5.9, 7.87, 32.13], [-4.33, 7.58, 29.92], [-5.89, 7.87, 27.73], [-4.42, 7.5, 25.71], [-6.85, 3.58, 36.48], [-5.28, 3.27, 34.35], [-6.85, 3.58, 32.13], [-5.28, 3.26, 29.92], [-6.87, 3.56, 27.68], [-5.33, 3.28, 25.53]], "relaxed_positions_A": [[-11.1, 0.28, 7.09], [-3.8, 3.44, 6.98], [-2.1, 6.02, 6.99], [-3.95, 5.73, 6.87], [-1.9, 7.83, 6.75], [-1.84, 4.18, 6.72], [0.31, 2.14, 6.83], [-0.9, 8.57, 8.38], [-0.93, 3.05, 8.39], [0.92, 6.09, 8.47], [-0.96, 6.1, 8.54], [1.03, 8.07, 8.36], [-4.85, 4.14, 8.71], [-2.82, 2.0, 8.39], [-9.53, 8.55, 10.14], [-3.82, 2.96, 10.15], [-1.92, 6.05, 10.15], [-3.82, 6.18, 10.13], [-1.86, 8.07, 10.09], [-1.95, 4.1, 10.12], [-0.02, 1.94, 10.12], [-2.87, 0.01, 11.78], [-0.96, 3.03, 11.78], [0.96, 6.06, 11.78], [-0.96, 6.07, 11.78], [0.96, 8.02, 11.78], [-4.78, 4.11, 11.78], [-2.87, 1.97, 11.78], [0.0, 0.01, 13.43], [-3.82, 3.03, 13.43], [-1.91, 6.06, 13.43], [-3.82, 6.07, 13.43], [-1.91, 8.02, 13.43], [-1.91, 4.11, 13.43], [0.0, 1.97, 13.43], [-2.87, 0.01, 15.09], [-0.96, 3.03, 15.09], [0.96, 6.06, 15.09], [-0.96, 6.07, 15.09], [0.96, 8.02, 15.09], [-4.78, 4.11, 15.09], [-2.87, 1.97, 15.09], [0.0, 0.01, 16.74], [-3.82, 3.03, 16.74], [-1.91, 6.06, 16.74], [-3.82, 6.07, 16.74], [-1.91, 8.02, 16.74], [-1.91, 4.11, 16.74], [0.0, 1.97, 16.74], [-2.87, 0.01, 18.4], [-0.96, 3.03, 18.4], [0.96, 6.06, 18.4], [-0.96, 6.07, 18.4], [0.96, 8.02, 18.4], [-4.78, 4.11, 18.4], [-2.87, 1.97, 18.4], [-9.54, 8.58, 20.03], [-3.84, 3.02, 20.02], [-1.9, 6.08, 20.06], [-3.81, 6.08, 20.05], [-1.87, 8.04, 20.12], [-1.93, 4.11, 20.05], [0.0, 1.97, 20.07], [-0.96, 8.64, 21.83], [-0.94, 3.06, 21.66], [1.01, 6.02, 21.69], [-0.89, 6.03, 21.67], [0.91, 8.06, 21.65], [-4.88, 4.05, 21.64], [-2.85, 2.06, 21.72], [-9.58, 8.28, 23.3], [-3.77, 3.25, 23.28], [-1.61, 5.81, 23.39], [-3.45, 5.62, 23.12], [-1.8, 8.36, 23.64], [-1.31, 3.87, 23.61], [-0.68, 1.5, 24.21], [-5.37, 0.28, 7.09], [-9.53, 3.44, 6.98], [-7.84, 6.02, 6.99], [-9.68, 5.73, 6.87], [-7.63, 7.83, 6.75], [-7.58, 4.18, 6.72], [-5.42, 2.14, 6.83], [-6.64, 8.57, 8.38], [-6.66, 3.05, 8.39], [-4.81, 6.09, 8.47], [-6.7, 6.1, 8.54], [-4.71, 8.07, 8.36], [0.88, 4.14, 8.71], [-8.55, 2.0, 8.39], [-3.8, 8.55, 10.14], [-9.55, 2.96, 10.15], [-7.65, 6.05, 10.15], [-9.55, 6.18, 10.13], [-7.6, 8.07, 10.09], [-7.68, 4.1, 10.12], [-5.75, 1.94, 10.12], [-8.6, 0.01, 11.78], [-6.69, 3.03, 11.78], [-4.78, 6.06, 11.78], [-6.69, 6.07, 11.78], [-4.78, 8.02, 11.78], [-10.51, 4.11, 11.78], [-8.6, 1.97, 11.78], [-5.73, 0.01, 13.43], [-9.55, 3.03, 13.43], [-7.64, 6.06, 13.43], [-9.55, 6.07, 13.43], [-7.64, 8.02, 13.43], [-7.64, 4.11, 13.43], [-5.73, 1.97, 13.43], [-8.6, 0.01, 15.09], [-6.69, 3.03, 15.09], [-4.78, 6.06, 15.09], [-6.69, 6.07, 15.09], [-4.78, 8.02, 15.09], [-10.51, 4.11, 15.09], [-8.6, 1.97, 15.09], [-5.73, 0.01, 16.74], [-9.55, 3.03, 16.74], [-7.64, 6.06, 16.74], [-9.55, 6.07, 16.74], [-7.64, 8.02, 16.74], [-7.64, 4.11, 16.74], [-5.73, 1.97, 16.74], [-8.6, 0.01, 18.4], [-6.69, 3.03, 18.4], [-4.78, 6.06, 18.4], [-6.69, 6.07, 18.4], [-4.78, 8.02, 18.4], [-10.51, 4.11, 18.4], [-8.6, 1.97, 18.4], [-3.79, 8.56, 20.04], [-9.53, 3.04, 20.01], [-7.62, 6.04, 20.06], [-9.54, 6.05, 20.04], [-7.65, 8.01, 20.04], [-7.62, 4.11, 20.07], [-5.74, 1.94, 20.07], [-6.59, 8.48, 21.65], [-6.71, 2.98, 21.76], [-4.69, 6.02, 21.76], [-6.62, 6.18, 21.69], [-4.64, 8.0, 21.78], [-10.5, 4.04, 21.67], [-8.55, 1.88, 21.55], [-5.79, 0.04, 23.43], [-9.57, 2.79, 23.19], [-7.48, 5.87, 23.38], [-9.37, 6.22, 23.2], [-7.64, 8.48, 23.33], [-7.84, 4.02, 23.25], [-5.94, 2.11, 23.73], [-7.94, 6.07, 36.53], [-6.37, 5.77, 34.4], [-7.94, 6.08, 32.18], [-6.38, 5.76, 29.96], [-7.95, 6.1, 27.71], [-6.38, 5.8, 25.67], [-9.03, 8.52, 36.53], [-7.46, 8.22, 34.4], [-9.03, 8.52, 32.18], [-7.46, 8.21, 29.96], [-9.01, 8.52, 27.7], [-7.31, 8.24, 25.24], [-8.89, 1.78, 36.53], [-7.32, 1.48, 34.4], [-8.89, 1.79, 32.18], [-7.33, 1.48, 29.95], [-8.89, 1.75, 27.68], [-7.22, 1.43, 25.48], [-9.98, 4.23, 36.53], [-8.41, 3.93, 34.4], [-9.99, 4.24, 32.18], [-8.42, 3.93, 29.92], [-9.98, 4.24, 27.71], [-8.34, 3.89, 25.54], [0.39, 6.68, 36.53], [-9.51, 6.38, 34.4], [0.39, 6.69, 32.18], [-9.51, 6.39, 29.94], [0.39, 6.66, 27.75], [-9.58, 6.34, 25.46], [-2.61, 0.56, 36.53], [-1.04, 0.26, 34.4], [-2.62, 0.56, 32.18], [-1.04, 0.26, 29.95], [-2.64, 0.61, 27.73], [-1.04, 0.19, 25.69], [-0.56, 2.4, 36.53], [-10.46, 2.09, 34.4], [-0.57, 2.4, 32.18], [-10.47, 2.09, 29.94], [-0.58, 2.43, 27.72], [-10.52, 2.15, 25.61], [-1.66, 4.85, 36.53], [-0.09, 4.54, 34.4], [-1.66, 4.85, 32.18], [-0.09, 4.55, 29.94], [-1.65, 4.86, 27.65], [-0.15, 4.65, 25.45], [-2.75, 7.3, 36.53], [-1.18, 6.99, 34.4], [-2.75, 7.3, 32.18], [-1.18, 6.99, 29.93], [-2.72, 7.33, 27.75], [-1.18, 7.1, 25.51], [-5.75, 1.17, 36.53], [-4.18, 0.87, 34.4], [-5.75, 1.18, 32.18], [-4.18, 0.88, 29.96], [-5.75, 1.2, 27.71], [-4.05, 0.87, 25.44], [-3.7, 3.01, 36.53], [-2.13, 2.71, 34.4], [-3.71, 3.01, 32.18], [-2.13, 2.72, 29.93], [-3.72, 3.03, 27.69], [-2.0, 2.68, 25.39], [-4.8, 5.46, 36.53], [-3.23, 5.16, 34.4], [-4.8, 5.46, 32.18], [-3.22, 5.16, 29.94], [-4.77, 5.43, 27.81], [-3.41, 5.24, 25.55], [-5.89, 7.91, 36.53], [-4.32, 7.61, 34.4], [-5.89, 7.91, 32.18], [-4.32, 7.62, 29.95], [-5.9, 7.91, 27.79], [-4.42, 7.56, 25.75], [-6.84, 3.62, 36.53], [-5.27, 3.32, 34.4], [-6.85, 3.63, 32.18], [-5.28, 3.31, 29.96], [-6.87, 3.62, 27.73], [-5.34, 3.35, 25.56]], "largest_force_eV_per_A": 0.061}, "notes_on_the_results": {"known_limit": "Against measurements of liquid metals on crystals with a gap, this method's works of separation did worse than predicting no change. They are those of ideal, clean faces, and can be many times the measured ones, above all on diamond, SiC and nitrides. Our DFT code often warns that a k-mesh, which is shifted off Γ, lacks the crystal's symmetry. For 107 bulk crystals with that warning, the HSE06 gaps were within 0.1 eV of VASP's. Its effect on the slabs is untested. ", "warnings": ["The Fermi level has reached r²SCAN's own conduction band, whose carriers hold it back, so the barriers are less sure. The edges are read just behind the relaxed atoms.", "A negative barrier's size isn't reliable, since the edges were corrected after the charge had settled, and the k-mesh misses the band's extremum. It means that there is little or no barrier, and that the other is about the gap.", "The crystals have begun to react or mix, and the values include that. These atoms have lost at least half of their shortest bonds to their own crystal, and are bonded to the other: 1 O of InGaZnO₄ (from In to Mo)."]}, "run_times": ["structure search with the learned potential PET-MAD and D3 (238 atoms): 607 s on 16 vCPUs (AMD EPYC).", "r²SCAN+rVV10 potentials and edges of a bulk crystal in our DFT code (7 atoms): 7 s on 16 vCPUs (AMD EPYC).", "HSE06 band edges of a bulk crystal in our DFT code (7 atoms): 10 s on 16 vCPUs (AMD EPYC).", "r²SCAN+rVV10 relaxation of a slab in our DFT code, 3 runs (84 to 238 atoms): 107 to 1,024 s each on 16 vCPUs (AMD EPYC).", "r²SCAN+rVV10 single point of a slab in our DFT code (238 atoms): 393 s on 60 vCPUs (Intel Xeon).", "r²SCAN+rVV10 single point of a slab in our DFT code, 2 runs (84 to 154 atoms): 110 to 233 s each on 16 vCPUs (AMD EPYC)."]}